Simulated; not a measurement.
{"formula": "La2PtAl6Si4", "space_group": "R-3m", "property": "electric field gradients and quadrupole couplings", "method": {"name": "r²SCAN", "program": "dft", "known_error": "In our tests on 74 crystals, 83 quadrupole couplings of various elements lay typically 10% from the measured ones, and within 25% four times in five, though small ones can be far off."}, "notes": ["Spin–orbit coupling is left out, which can move the gradients at and beside Pt. In our tests it moved some heavy elements' by next to nothing, and Bi's in Bi₂Se₃ by over half."], "caution": "Some of these results are doubtful; see the notes after them.", "structure": {"cell": {"a": 4.195, "c": 53.086}, "sites": [["La", "6c", 0, 0, 0.4326], ["Pt", "3a", 0, 0, 0], ["Al", "6c", 0, 0, 0.0476], ["Al", "6c", 0, 0, 0.1842], ["Al", "6c", 0, 0, 0.3193], ["Si", "6c", 0, 0, 0.1365], ["Si", "6c", 0, 0, 0.2695]], "relaxed_in": "r²SCAN", "starting_structure": "a guess, made by putting other elements into another crystal's structure, and relaxing or resizing it with learned potentials"}, "values": {"sites": null}, "ground_state": {"method": "r²SCAN", "program": "dft", "energy_above_hull_meV_per_atom": 5, "magnetic_order": "none"}, "notes_on_the_results": {"notes": ["The gradients are for atoms at rest. Vzz is the tensor's principal value of largest size, in 10²¹ V/m², and η its asymmetry. A site's number counts its element's sites in the structure's order. None is given as a value, since a gradient at Pt didn't settle.", "The gradient at Pt didn't settle, since its Vzz of about −0.36 changes by 0.39 on a coarser mesh of k-points.", "Vzz at other sites: La +0.86, Al1 −2.16, Al2 −0.28, Al3 +2.47, Si1 −0.79, Si2 −1.15.", "At another element's site that isn't called unsure, a coarser mesh of k-points may change the gradient by up to a quarter, or by 0.04 × 10²¹ V/m² where it is small."]}, "run_times": {"this_property": ["r²SCAN single point with electric field gradients (13 atoms, 675 k-points, 800 eV cutoff): 24 s on 16 vCPUs (AMD EPYC).", "r²SCAN single point with electric field gradients (13 atoms, 361 k-points, 800 eV cutoff): 54 s on 4 vCPUs (AMD EPYC).", "Together these used 10 vCPU-minutes."]}}